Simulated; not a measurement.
{"material": "P6₃/mmc MoTe₂(0001) on F-43m CdTe(111)B", "family": "junctions of semiconductors and insulators", "design": {"substrate": "CdTe", "film": "MoTe2", "fit": 1}, "method": "One abrupt interface between two stoichiometric slabs in vacuum, at 0 K, with the film strained to the substrate. Indices are on the axes of each space group's standard setting. Each crystal was relaxed beforehand in r²SCAN+rVV10 in VASP. The learned potential PET-MAD ranked its faces and endings, and with D3 chose the arrangement, and but for magnetic metals and some other magnets set the film's thinning and inner displacements and each slab's far face, which DFT holds as they are. r²SCAN+rVV10 in our DFT code (PAW, 480 eV, dipole correction) relaxed up to 6 Å on each side of the interface, and the same atoms of each slab alone, for up to three pairs of endings. The values are those of the pair with the highest work of separation less the cost of its two cuts, which is the potential's less what the bare slabs gain in DFT. Band edges are those of the unstrained bulk crystals in HSE06, plus any spin–orbit shift from r²SCAN in VASP, lined up by the atoms' potentials in each slab's middle, and followed to the interface along any field there.", "check_against_measurements": {"summary": "The valence offsets were compared with published measurements on 103 pairs, whatever face was measured, and the conduction offsets on 40, many of them derived from measured gaps. They were 0.91 and 0.93 eV off (root mean square). Half of the valence offsets were within 0.38 eV, but 19 missed by over 1 eV, and the worst by 3.9 eV. Sorted afterwards, those with a face that is said to be made neutral by a partly filled plane, or with a warning of a field, did no better than predicting no change, and those with a gap of over 6 eV were about 1.2 eV off. The work and the dipole are unchecked. About a fifth of the library was added after this comparison: most of its magnets, ordered alloys and semimetals, every crystal of over 24 atoms, and those with Pr, Nd or a noble gas.", "properties": {"valence offset": {"bar": "missed, with a mean error in a change of 0.92 eV, against a bar of 0.35 and 1.76 for predicting no change", "least_change_taken_as_resolved": "0.95 eV"}, "conduction offset": {"bar": "missed, with a mean error in a change of 0.70 eV, against a bar of 0.35 and 1.42 for predicting no change", "least_change_taken_as_resolved": "0.95 eV"}}}, "known_limit": "Our DFT code often warns that a k-mesh, which is shifted off Γ, lacks the crystal's symmetry. For 107 bulk crystals with that warning, the HSE06 gaps were within 0.1 eV of VASP's. Its effect on the slabs is untested.", "warnings": ["Nothing tests how far the two crystals would react in time, or whether this interface could be grown. Other faces, endings or oxygen contents can give very different values."], "caution": "Some of these results are doubtful; see the notes after them.", "substrate": {"formula": "CdTe", "space_group": "F-43m", "lattice_lengths_A": [6.527, 6.527, 6.527], "face": "(111)B", "cells_in_the_ending": 4, "outer_planes_before_relaxing": "Cd, Te₄ at 2.8 Å", "on_the_relaxed_bare_face": "each element's outermost atom lies at a depth of 0.0 Å for Cd and 0.8 Å for Te", "hse06_gap_eV": 1.29, "r2scan_rvv10_gap_without_spin_orbit_coupling_eV": 1.17, "spin_orbit_coupling_included": true, "bare_ionisation_energy_eV": 5.24, "bare_electron_affinity_eV": 3.95}, "film": {"formula": "MoTe2", "space_group": "P6_3/mmc", "lattice_lengths_A": [3.546, 3.546, 14.239], "face": "(0001)", "cells_in_the_ending": 1, "outer_planes_before_relaxing": "Te, Mo at 1.8 Å", "on_the_relaxed_bare_face": "each element's outermost atom lies at a depth of 0.0 Å for Te and 1.8 Å for Mo", "note": "The lattice lengths are the unstrained crystal's, and the bare levels the strained film's.", "hse06_gap_eV": 1.21, "r2scan_rvv10_gap_without_spin_orbit_coupling_eV": 0.9, "spin_orbit_coupling_included": true, "bare_ionisation_energy_eV": 5.07, "bare_electron_affinity_eV": 3.86}, "fit": "7 cells of MoTe₂(0001) on 4 of CdTe(111)B, with [1-540] along [10-1], in 73.8 Å² and 132 atoms; the film is strained by −1.6% and −1.6% in the plane and +1.4% along its normal", "values": {"valence_offset_eV": -0.34, "conduction_offset_eV": -0.43, "work_of_separation_J_per_m2": 0.35, "shortest_distance_across_A": 2.86, "interface_dipole_eV": -0.51, "alignment": "staggered (type II), with the lower conduction edge in MoTe₂ and the higher valence edge in CdTe"}, "standard_errors": {}, "definitions": {"valence_offset_eV": "The film's valence edge less the substrate's.", "conduction_offset_eV": "The film's conduction edge less the substrate's.", "work_of_separation_J_per_m2": "The energy to part the interface into two relaxed slabs, with the film still strained.", "shortest_distance_across_A": "The shortest distance between an atom of the substrate and one of the film.", "interface_dipole_eV": "How far joining raises the film's levels against the substrate's, from where a common vacuum level puts them."}, "search": ["the learned potential PET-MAD, with D3's dispersion, relaxed 32 placings of 2 pairs of endings, and has a work of separation of 0.39 J/m² for this one", "CdTe(111)B is made neutral by a partly filled outer plane, and ends, before relaxing and in 4 cells of its face, in Cd, Te₄ at 2.8 Å", "MoTe₂ ends, before relaxing and in one cell of its face, in Te, Mo at 1.8 Å"], "other_endings": ["in the same DFT with CdTe ending in Te₃, Cd₄ at 0.9 Å, which ranks 0.27 J/m² behind: valence offset +0.88 eV, conduction offset +0.79 eV, dipole −0.01 eV and work of separation 0.21 J/m², with a bare ionisation energy of 5.96 eV for CdTe and Te–Te nearest across (its joined cell's furthest atom, of Cd, moved 0.62 Å)"], "bonding": "shortest distance across 2.86 Å (Te–Cd, the film's atom first); contacts within 1.17 times their covalent radii and 0.7 Å of both atoms' shortest: Te–Cd 1.4 per nm² at 2.86 Å", "structure": {"cell_A": [[9.23, 0.0, 0.0], [4.615, 7.994, 0.0], [0.0, 0.0, 61.44]], "symbols": "Cd Cd Cd Te Te Te Te Cd Cd Cd Cd Te Te Te Te Cd Cd Cd Cd Te Te Te Te Cd Cd Cd Cd Te Te Te Te Cd Cd Cd Cd Te Te Te Te Cd Cd Cd Cd Te Te Te Te Cd Te Mo Te Te Mo Te Te Mo Te Te Mo Te Te Mo Te Te Mo Te Te Mo Te Te Mo Te Te Mo Te Te Mo Te Te Mo Te Te Mo Te Te Mo Te Te Mo Te Te Mo Te Te Mo Te Te Mo Te Te Mo Te Te Mo Te Te Mo Te Te Mo Te Te Mo Te Te Mo Te Te Mo Te Te Mo Te Te Mo Te Te Mo Te Te Mo Te", "substrate_atoms": 48, "positions_from_the_learned_potential_A": [[13.67, 7.9, 6.8], [11.54, 4.22, 6.8], [9.43, 7.89, 6.8], [2.32, 1.34, 6.85], [4.87, 5.19, 6.82], [6.93, 1.64, 6.82], [8.97, 5.19, 6.82], [2.31, 1.33, 9.69], [4.63, 5.32, 9.64], [6.92, 1.35, 9.65], [9.22, 5.32, 9.64], [4.62, 2.66, 10.62], [6.92, 6.66, 10.62], [9.23, 2.66, 10.62], [11.54, 6.66, 10.62], [4.62, 2.66, 13.44], [6.92, 6.66, 13.44], [9.23, 2.66, 13.44], [11.54, 6.66, 13.44], [6.92, 4.0, 14.39], [4.62, -0.0, 14.39], [2.31, 4.0, 14.39], [0.0, 0.0, 14.39], [6.92, 4.0, 17.21], [4.62, -0.0, 17.21], [2.31, 4.0, 17.21], [0.0, 0.0, 17.21], [9.23, 5.33, 18.15], [6.92, 1.33, 18.15], [4.62, 5.33, 18.15], [2.31, 1.33, 18.15], [9.23, 5.33, 20.98], [6.92, 1.33, 20.98], [4.62, 5.33, 20.98], [2.31, 1.33, 20.98], [11.53, 6.66, 21.88], [9.23, 2.67, 21.98], [6.93, 6.66, 21.85], [4.61, 2.66, 21.89], [11.35, 6.7, 24.69], [9.29, 2.75, 24.81], [7.06, 6.77, 24.64], [4.61, 2.52, 24.71], [13.81, 7.96, 25.58], [2.39, 4.04, 25.79], [4.58, 0.0, 25.91], [6.88, 4.06, 25.69], [4.7, 5.46, 26.82], [2.11, 0.18, 54.64], [7.38, 6.27, 52.83], [2.11, 0.18, 51.02], [7.39, 6.28, 47.51], [2.11, 0.19, 45.7], [7.38, 6.28, 43.88], [2.11, 0.19, 40.29], [7.38, 6.28, 38.48], [2.11, 0.19, 36.66], [7.42, 6.28, 33.16], [2.14, 0.19, 31.34], [7.41, 6.28, 29.51], [6.07, 4.75, 54.64], [6.72, 2.85, 52.83], [6.07, 4.75, 51.02], [6.73, 2.85, 47.51], [6.07, 4.76, 45.7], [6.73, 2.85, 43.88], [6.06, 4.75, 40.29], [6.72, 2.85, 38.48], [6.06, 4.75, 36.66], [6.75, 2.85, 33.16], [6.12, 4.75, 31.35], [6.75, 2.84, 29.53], [12.66, 7.03, 54.64], [4.09, 5.13, 52.83], [12.66, 7.03, 51.02], [4.09, 5.14, 47.51], [12.66, 7.04, 45.7], [4.09, 5.14, 43.88], [12.66, 7.04, 40.29], [4.08, 5.13, 38.48], [12.66, 7.04, 36.66], [4.11, 5.13, 33.15], [12.68, 7.06, 31.36], [4.12, 5.15, 29.6], [2.77, 3.61, 54.64], [3.43, 1.7, 52.83], [2.77, 3.61, 51.02], [3.43, 1.71, 47.51], [2.77, 3.62, 45.7], [3.43, 1.71, 43.88], [2.77, 3.61, 40.29], [3.43, 1.71, 38.48], [2.77, 3.61, 36.66], [3.45, 1.71, 33.15], [2.78, 3.6, 31.34], [3.45, 1.7, 29.51], [9.37, 5.89, 54.64], [10.02, 3.99, 52.83], [9.36, 5.89, 51.02], [10.02, 3.99, 47.51], [9.36, 5.9, 45.7], [10.02, 4.0, 43.88], [9.36, 5.9, 40.29], [10.02, 3.99, 38.48], [9.36, 5.9, 36.66], [10.05, 4.0, 33.16], [9.39, 5.9, 31.34], [10.03, 3.99, 29.52], [8.71, 2.46, 54.64], [9.36, 0.56, 52.83], [8.7, 2.46, 51.02], [9.36, 0.57, 47.51], [8.7, 2.47, 45.7], [9.36, 0.57, 43.88], [8.7, 2.47, 40.29], [9.36, 0.57, 38.48], [8.7, 2.47, 36.66], [9.4, 0.58, 33.16], [8.72, 2.48, 31.35], [9.39, 0.59, 29.54], [5.41, 1.32, 54.64], [10.68, 7.41, 52.83], [5.41, 1.32, 51.02], [10.68, 7.42, 47.51], [5.41, 1.33, 45.7], [10.68, 7.42, 43.88], [5.4, 1.33, 40.29], [10.68, 7.42, 38.48], [5.4, 1.33, 36.66], [10.7, 7.43, 33.16], [5.43, 1.33, 31.34], [10.72, 7.42, 29.52]], "relaxed_positions_A": [[13.67, 7.9, 6.8], [11.54, 4.22, 6.8], [9.43, 7.89, 6.8], [2.32, 1.34, 6.85], [4.87, 5.19, 6.82], [6.93, 1.64, 6.82], [8.97, 5.19, 6.82], [2.31, 1.33, 9.69], [4.63, 5.32, 9.64], [6.92, 1.35, 9.65], [9.22, 5.32, 9.64], [4.62, 2.66, 10.62], [6.92, 6.66, 10.62], [9.23, 2.66, 10.62], [11.54, 6.66, 10.62], [4.62, 2.66, 13.44], [6.92, 6.66, 13.44], [9.23, 2.66, 13.44], [11.54, 6.66, 13.44], [6.92, 4.0, 14.39], [4.62, 0.0, 14.39], [2.31, 4.0, 14.39], [0.0, 0.0, 14.39], [6.92, 4.0, 17.21], [4.62, 0.0, 17.21], [2.31, 4.0, 17.21], [0.0, 0.0, 17.21], [9.23, 5.33, 18.15], [6.92, 1.33, 18.15], [4.62, 5.33, 18.15], [2.31, 1.33, 18.15], [9.23, 5.33, 20.98], [6.92, 1.33, 20.98], [4.62, 5.33, 20.98], [2.31, 1.33, 20.98], [11.53, 6.66, 21.86], [9.22, 2.67, 22.02], [6.93, 6.66, 21.84], [4.61, 2.66, 21.87], [11.33, 6.71, 24.66], [9.27, 2.74, 24.86], [7.06, 6.77, 24.63], [4.62, 2.51, 24.68], [13.8, 7.93, 25.57], [2.39, 4.04, 25.75], [4.58, 0.01, 25.91], [6.85, 4.07, 25.68], [4.66, 5.44, 26.85], [2.16, 0.18, 54.68], [7.43, 6.28, 52.88], [2.16, 0.18, 51.06], [7.43, 6.28, 47.56], [2.16, 0.19, 45.74], [7.43, 6.28, 43.93], [2.15, 0.19, 40.34], [7.43, 6.28, 38.52], [2.15, 0.19, 36.71], [7.43, 6.28, 33.19], [2.15, 0.19, 31.37], [7.42, 6.28, 29.54], [6.11, 4.75, 54.68], [6.77, 2.85, 52.88], [6.11, 4.75, 51.06], [6.77, 2.86, 47.56], [6.11, 4.76, 45.74], [6.77, 2.86, 43.93], [6.11, 4.76, 40.34], [6.77, 2.85, 38.52], [6.11, 4.76, 36.71], [6.75, 2.84, 33.2], [6.14, 4.75, 31.38], [6.76, 2.84, 29.55], [12.71, 7.04, 54.68], [4.13, 5.13, 52.88], [12.71, 7.04, 51.06], [4.13, 5.14, 47.56], [12.71, 7.05, 45.74], [4.13, 5.14, 43.93], [12.7, 7.04, 40.34], [4.13, 5.14, 38.52], [12.7, 7.04, 36.71], [4.12, 5.14, 33.16], [12.69, 7.08, 31.38], [4.14, 5.15, 29.64], [2.82, 3.61, 54.68], [3.47, 1.71, 52.88], [2.82, 3.61, 51.06], [3.48, 1.72, 47.56], [2.82, 3.62, 45.74], [3.47, 1.72, 43.93], [2.81, 3.62, 40.34], [3.47, 1.71, 38.52], [2.81, 3.62, 36.71], [3.46, 1.71, 33.18], [2.78, 3.59, 31.36], [3.45, 1.71, 29.53], [9.41, 5.89, 54.68], [10.07, 3.99, 52.88], [9.41, 5.89, 51.06], [10.07, 4.0, 47.56], [9.41, 5.9, 45.74], [10.07, 4.0, 43.93], [9.41, 5.9, 40.34], [10.06, 4.0, 38.52], [9.41, 5.9, 36.71], [10.05, 4.01, 33.19], [9.4, 5.91, 31.36], [10.03, 4.0, 29.54], [8.75, 2.47, 54.68], [9.41, 0.57, 52.88], [8.75, 2.47, 51.06], [9.41, 0.57, 47.56], [8.75, 2.48, 45.74], [9.41, 0.57, 43.93], [8.75, 2.47, 40.34], [9.4, 0.57, 38.52], [8.75, 2.47, 36.71], [9.41, 0.58, 33.2], [8.73, 2.48, 31.38], [9.4, 0.59, 29.56], [5.46, 1.33, 54.68], [10.73, 7.42, 52.88], [5.45, 1.33, 51.06], [10.73, 7.42, 47.56], [5.45, 1.34, 45.74], [10.73, 7.43, 43.93], [5.45, 1.33, 40.34], [10.72, 7.42, 38.52], [5.45, 1.33, 36.71], [10.71, 7.43, 33.19], [5.43, 1.33, 31.37], [10.73, 7.43, 29.55]], "largest_force_eV_per_A": 0.031}, "notes_on_the_results": {"warnings": ["CdTe's bare levels, and so the dipole, are those of its partly filled plane, and may be far from a real surface's. So may the line-up, where the crystals hardly bond.", "The joined cell has rearranged, moving an atom of Cd in CdTe by 3.2 Å, and another search could end elsewhere.", "Alone, the slab of CdTe has rearranged, moving an atom of Cd by 3.2 Å, much as in the joined cell. Its bare levels are that slab's, and the work is measured against it."]}, "run_times": ["structure search with the learned potential PET-MAD and D3 (132 atoms): 293 s on 16 vCPUs (AMD EPYC).", "r²SCAN+rVV10 potentials and edges of a bulk crystal in our DFT code, 2 runs (2 to 6 atoms): 4 s each on 16 vCPUs (AMD EPYC).", "HSE06 band edges of a bulk crystal in our DFT code, 2 runs (2 to 6 atoms): 9 to 31 s each on 16 vCPUs (AMD EPYC, Intel Xeon).", "r²SCAN+rVV10 relaxation of a slab in our DFT code, 5 runs (48 to 132 atoms): 45 to 222 s each on 16 vCPUs (AMD EPYC, Intel Xeon).", "r²SCAN+rVV10 single point of a slab in our DFT code, 4 runs (48 to 132 atoms): 77 to 401 s each on 16 vCPUs (AMD EPYC).", "r²SCAN+rVV10 single point of a slab in our DFT code (132 atoms): 620 s on 60 vCPUs (AMD EPYC)."]}